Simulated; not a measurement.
{"material": "Pnma Na₂S₅(011) on Pca2₁ HfO₂(110)", "family": "junctions of semiconductors and insulators", "design": {"substrate": "HfO2 Pca2_1", "film": "Na2S5", "fit": 1}, "method": "One abrupt interface between two stoichiometric slabs in vacuum, at 0 K, with the film strained to the substrate. Indices are on the axes of each space group's standard setting. Each crystal was relaxed beforehand in r²SCAN+rVV10 in VASP. The learned potential PET-MAD ranked its faces and endings, and with D3 chose the arrangement, and but for magnetic metals and some other magnets set the film's thinning and inner displacements and each slab's far face, which DFT holds as they are. r²SCAN+rVV10 in our DFT code (PAW, 480 eV, dipole correction) relaxed up to 6 Å on each side of the interface, and the same atoms of each slab alone, for up to three pairs of endings. The values are those of the pair with the highest work of separation less the cost of its two cuts, which is the potential's less what the bare slabs gain in DFT. Band edges are those of the unstrained bulk crystals in HSE06, plus any spin–orbit shift from r²SCAN in VASP, lined up by the atoms' potentials in each slab's middle, and followed to the interface along any field there.", "check_against_measurements": {"summary": "The valence offsets were compared with published measurements on 103 pairs, whatever face was measured, and the conduction offsets on 40, many of them derived from measured gaps. They were 0.91 and 0.93 eV off (root mean square). Half of the valence offsets were within 0.38 eV, but 19 missed by over 1 eV, and the worst by 3.9 eV. Sorted afterwards, those with a face that is said to be made neutral by a partly filled plane, or with a warning of a field, did no better than predicting no change, and those with a gap of over 6 eV were about 1.2 eV off. The work and the dipole are unchecked. About a fifth of the library was added after this comparison: most of its magnets, ordered alloys and semimetals, every crystal of over 24 atoms, and those with Pr, Nd or a noble gas.", "properties": {"valence offset": {"bar": "missed, with a mean error in a change of 0.92 eV, against a bar of 0.35 and 1.76 for predicting no change", "least_change_taken_as_resolved": "0.95 eV"}, "conduction offset": {"bar": "missed, with a mean error in a change of 0.70 eV, against a bar of 0.35 and 1.42 for predicting no change", "least_change_taken_as_resolved": "0.95 eV"}}}, "warnings": ["Only those faces of Na₂S₅ that have small cells were tried, so it may have one of lower energy.", "Nothing tests how far the two crystals would react in time, or whether this interface could be grown. Other faces, endings or oxygen contents can give very different values."], "caution": "Some of these results are doubtful; see the notes after them.", "substrate": {"formula": "HfO2", "space_group": "Pca2_1", "lattice_lengths_A": [5.223, 5.015, 5.037], "face": "(110)", "cells_in_the_ending": 1, "outer_planes_before_relaxing": "O, Hf₂O at 0.6 Å, O₂ at 0.9 Å, HfO₃ at 2.4 Å", "on_the_relaxed_bare_face": "each element's outermost atom lies at a depth of 0.0 Å for O and 0.7 Å for Hf", "hse06_gap_eV": 6.04, "r2scan_rvv10_gap_without_spin_orbit_coupling_eV": 4.95, "spin_orbit_coupling_included": true, "bare_ionisation_energy_eV": 7.18, "bare_electron_affinity_eV": 1.14}, "film": {"formula": "Na2S5", "space_group": "Pnma", "lattice_lengths_A": [7.573, 14.385, 5.74], "face": "(011)", "cells_in_the_ending": 1, "outer_planes_before_relaxing": "NaS₄, S₄ at 1.5 Å, Na₂S₂ at 2.5 Å, Na₄ at 2.9 Å (the cut goes through a plane of Na₂S₈, and leaves it partly filled, with NaS₄)", "on_the_relaxed_bare_face": "each element's outermost atom lies at a depth of 0.0 Å for S and 0.7 Å for Na", "note": "The lattice lengths are the unstrained crystal's, and the bare levels the strained film's.", "hse06_gap_eV": 2.78, "r2scan_rvv10_gap_without_spin_orbit_coupling_eV": 1.96, "spin_orbit_coupling_included": false, "bare_ionisation_energy_eV": 5.25, "bare_electron_affinity_eV": 2.47}, "fit": "1 cell of Na₂S₅(011) on 3 of HfO₂(110), with [100] along [1-10], in 109.4 Å² and 292 atoms; the film is strained by −2.4% and −4.4% in the plane and +3.0% along its normal", "values": {"valence_offset_eV": 2.09, "conduction_offset_eV": -1.17, "work_of_separation_J_per_m2": 0.73, "shortest_distance_across_A": 1.61, "interface_dipole_eV": 0.16, "alignment": "straddling (type I), with the lower conduction edge in Na₂S₅ and the higher valence edge in Na₂S₅"}, "standard_errors": {}, "definitions": {"valence_offset_eV": "The film's valence edge less the substrate's.", "conduction_offset_eV": "The film's conduction edge less the substrate's.", "work_of_separation_J_per_m2": "The energy to part the interface into two relaxed slabs, with the film still strained.", "shortest_distance_across_A": "The shortest distance between an atom of the substrate and one of the film.", "interface_dipole_eV": "How far joining raises the film's levels against the substrate's, from where a common vacuum level puts them."}, "search": ["the learned potential PET-MAD, with D3's dispersion, relaxed 64 placings of 2 pairs of endings, and has a work of separation of 0.67 J/m² for this one", "HfO₂ ends, before relaxing and in one cell of its face, in O, Hf₂O at 0.6 Å, O₂ at 0.9 Å, HfO₃ at 2.4 Å", "Na₂S₅ ends, before relaxing and in one cell of its face, in NaS₄, S₄ at 1.5 Å, Na₂S₂ at 2.5 Å, Na₄ at 2.9 Å (the cut goes through a plane of Na₂S₈, and leaves it partly filled, with NaS₄)"], "other_endings": ["in the same DFT with HfO₂ ending in HfO₃, Hf at 0.4 Å, O at 0.9 Å, O at 1.3 Å, which ranks 0.03 J/m² behind: valence offset +1.22 eV, conduction offset −2.04 eV, dipole −0.64 eV and work of separation 0.57 J/m², with a bare ionisation energy of 7.11 eV for HfO₂ and Na–O nearest across (its joined cell's furthest atom, of S, moved 1.78 Å; less sure, for a rearranged joined cell)"], "bonding": "shortest distance across 1.61 Å (S–O, the film's atom first); contacts within 1.17 times their covalent radii and 0.7 Å of both atoms' shortest: S–O 0.9 per nm² at 1.61 Å, Na–O 2.7 per nm² at 2.24–2.50 Å, S–Hf 3.7 per nm² at 2.56–2.81 Å", "structure": {"cell_A": [[0.0, 7.24, 0.0], [-15.111, 0.0, 0.0], [0.0, 0.0, 56.0]], "symbols": "O Hf Hf O O O O O O Hf Hf O O Hf Hf O O O O O O Hf Hf O O Hf Hf O O O O O O Hf Hf O O Hf Hf O O O O O O Hf Hf O O Hf Hf O O O O O O Hf Hf O O Hf Hf O O O O O O Hf Hf O O Hf Hf O O O O O O Hf Hf O O Hf Hf O O O O O O Hf Hf O O Hf Hf O O O O O O Hf Hf O O Hf Hf O O O O O O Hf Hf O O Hf Hf O O O O O O Hf Hf O O Hf Hf O O O O O O Hf Hf O O Hf Hf O O O O O O Hf Hf O O Hf Hf O O O O O O Hf Hf O O Hf Hf O O O O O O Hf Hf O S S Na S S S S S S S S Na Na Na Na Na Na S S S S S S S S S S Na Na S S S S S S S S S S Na Na Na Na Na Na S S S S S S S S S S Na Na S S S S S S S S S S Na Na Na Na Na Na S S S S S S S S S S Na Na S S S S S S S S S S Na Na Na Na Na Na S S S S S S S S Na S S", "substrate_atoms": 180, "positions_from_the_learned_potential_A": [[-7.28, 5.45, 7.31], [-7.73, 3.59, 8.08], [-7.48, 7.22, 8.24], [-8.73, 1.65, 8.2], [-9.5, 4.34, 8.36], [-6.27, 1.6, 8.2], [-8.84, 6.78, 9.7], [-6.93, 4.02, 9.78], [-6.29, 6.71, 9.85], [-10.07, 1.33, 9.82], [-10.07, 5.0, 10.14], [-9.41, 3.06, 10.66], [-6.89, 1.6, 11.01], [-7.58, 6.93, 11.6], [-7.57, 3.37, 11.73], [-8.81, 5.21, 11.85], [-9.39, 0.7, 11.9], [-6.3, 5.07, 11.95], [-8.81, 3.04, 13.36], [-6.86, 0.19, 13.4], [-6.29, 2.92, 13.48], [-10.07, 4.74, 13.62], [-10.07, 1.25, 13.75], [-9.38, 6.54, 14.25], [-6.86, 5.05, 14.69], [-7.55, 3.11, 15.19], [-7.55, 6.85, 15.32], [-8.81, 1.43, 15.47], [-9.38, 4.16, 15.54], [-6.29, 1.32, 15.58], [-8.81, 6.51, 16.98], [-6.86, 3.67, 17.02], [-6.29, 6.39, 17.09], [-10.07, 0.98, 17.24], [-10.07, 4.72, 17.37], [-9.38, 2.78, 17.87], [-6.86, 1.28, 18.3], [-7.55, 6.58, 18.81], [-7.55, 3.08, 18.94], [-8.81, 4.91, 19.08], [-9.38, 0.39, 19.16], [-6.29, 4.79, 19.19], [-8.81, 2.76, 20.62], [-6.87, 7.13, 20.67], [-6.3, 2.67, 20.74], [-10.09, 4.45, 20.84], [-10.09, 0.92, 20.97], [-9.35, 6.23, 21.5], [-6.67, 4.79, 22.2], [-7.56, 2.81, 22.48], [-7.58, 6.59, 22.69], [-8.83, 1.15, 22.76], [-9.4, 3.85, 22.79], [-6.29, 1.07, 22.87], [-8.85, 6.23, 24.27], [-6.98, 3.33, 24.3], [-6.32, 6.32, 24.4], [-10.09, 0.58, 24.41], [-10.26, 4.33, 24.48], [-9.89, 2.42, 25.34], [-2.24, 5.45, 7.31], [-2.7, 3.59, 8.08], [-2.44, 7.22, 8.24], [-3.69, 1.65, 8.2], [-4.46, 4.34, 8.36], [-1.24, 1.6, 8.2], [-3.8, 6.78, 9.7], [-1.9, 4.02, 9.78], [-1.25, 6.71, 9.85], [-5.03, 1.33, 9.82], [-5.03, 5.0, 10.14], [-4.37, 3.06, 10.66], [-1.85, 1.6, 11.01], [-2.55, 6.93, 11.6], [-2.53, 3.37, 11.73], [-3.77, 5.21, 11.85], [-4.35, 0.7, 11.9], [-1.26, 5.07, 11.95], [-3.78, 3.04, 13.36], [-1.82, 0.19, 13.4], [-1.26, 2.92, 13.48], [-5.03, 4.74, 13.62], [-5.03, 1.25, 13.75], [-4.34, 6.54, 14.25], [-1.82, 5.05, 14.69], [-2.52, 3.11, 15.19], [-2.52, 6.85, 15.32], [-3.78, 1.43, 15.47], [-4.34, 4.16, 15.54], [-1.26, 1.32, 15.58], [-3.78, 6.51, 16.98], [-1.82, 3.67, 17.02], [-1.26, 6.39, 17.09], [-5.03, 0.98, 17.24], [-5.03, 4.72, 17.37], [-4.34, 2.78, 17.87], [-1.82, 1.28, 18.3], [-2.52, 6.58, 18.81], [-2.52, 3.08, 18.94], [-3.78, 4.91, 19.08], [-4.34, 0.39, 19.16], [-1.26, 4.79, 19.19], [-3.77, 2.71, 20.58], [-1.83, 7.14, 20.65], [-1.24, 2.61, 20.69], [-5.0, 4.44, 20.82], [-5.04, 0.93, 20.98], [-4.35, 6.24, 21.49], [-1.85, 4.75, 21.86], [-2.48, 2.82, 22.43], [-2.51, 6.51, 22.65], [-3.77, 1.13, 22.75], [-4.33, 3.8, 22.72], [-1.27, 1.04, 22.86], [-3.87, 6.15, 24.22], [-1.87, 3.44, 24.21], [-1.24, 6.12, 24.23], [-4.94, 0.57, 24.42], [-5.39, 4.5, 24.21], [-4.62, 2.79, 25.29], [-12.32, 5.45, 7.31], [-12.77, 3.59, 8.08], [-12.52, 7.22, 8.24], [-13.77, 1.65, 8.2], [-14.54, 4.34, 8.36], [-11.31, 1.6, 8.2], [-13.88, 6.78, 9.7], [-11.97, 4.02, 9.78], [-11.33, 6.71, 9.85], [-15.11, 1.33, 9.82], [-15.11, 5.0, 10.14], [-14.45, 3.06, 10.66], [-11.92, 1.6, 11.01], [-12.62, 6.93, 11.6], [-12.6, 3.37, 11.73], [-13.84, 5.21, 11.85], [-14.42, 0.7, 11.9], [-11.33, 5.07, 11.95], [-13.85, 3.04, 13.36], [-11.9, 0.19, 13.4], [-11.33, 2.92, 13.48], [-15.11, 4.74, 13.62], [-15.11, 1.25, 13.75], [-14.42, 6.54, 14.25], [-11.9, 5.05, 14.69], [-12.59, 3.11, 15.19], [-12.59, 6.85, 15.32], [-13.85, 1.43, 15.47], [-14.42, 4.16, 15.54], [-11.33, 1.32, 15.58], [-13.85, 6.51, 16.98], [-11.9, 3.67, 17.02], [-11.33, 6.39, 17.09], [-15.11, 0.98, 17.24], [-15.11, 4.72, 17.37], [-14.42, 2.78, 17.87], [-11.9, 1.28, 18.3], [-12.59, 6.58, 18.81], [-12.59, 3.08, 18.94], [-13.85, 4.91, 19.08], [-14.42, 0.39, 19.16], [-11.33, 4.79, 19.19], [-13.84, 2.74, 20.6], [-11.88, 7.13, 20.66], [-11.32, 2.61, 20.71], [-0.01, 4.45, 20.81], [-0.01, 0.92, 20.97], [-14.45, 6.23, 21.5], [-11.93, 4.74, 21.87], [-12.6, 2.82, 22.42], [-12.62, 6.51, 22.66], [-13.85, 1.12, 22.7], [-14.48, 3.82, 22.73], [-11.36, 1.08, 22.89], [-13.88, 6.2, 24.3], [-12.04, 3.5, 24.23], [-11.29, 6.12, 24.17], [-15.09, 0.58, 24.38], [-0.12, 4.3, 24.44], [-14.64, 2.46, 25.18], [-2.27, 3.22, 48.56], [-9.7, 4.95, 48.69], [-13.43, 5.65, 47.94], [-7.78, 5.61, 48.45], [-0.36, 2.46, 48.35], [-3.5, 2.41, 47.13], [-10.83, 5.74, 47.11], [-6.89, 4.43, 47.04], [-14.55, 3.55, 46.84], [-6.48, 0.83, 45.88], [-14.18, 0.04, 45.92], [-1.31, 5.41, 45.8], [-8.69, 2.57, 46.02], [-12.49, 2.26, 45.48], [-4.97, 5.75, 45.56], [-8.48, 6.18, 45.41], [-1.14, 1.82, 45.36], [-3.32, 3.55, 45.41], [-10.79, 4.45, 45.5], [-2.93, 7.22, 44.3], [-10.41, 0.78, 44.41], [-6.37, 2.01, 44.22], [-13.95, 6.04, 44.27], [-0.16, 3.21, 42.98], [-7.71, 4.83, 42.96], [-1.95, 6.03, 42.94], [-9.51, 1.98, 42.99], [-11.39, 5.83, 42.92], [-3.88, 2.2, 42.88], [-5.79, 5.57, 42.74], [-13.36, 2.42, 42.75], [-7.61, 1.22, 42.74], [-0.04, 6.81, 42.77], [-1.38, 2.47, 41.48], [-8.91, 5.64, 41.48], [-4.85, 4.34, 41.37], [-12.39, 3.65, 41.42], [-4.5, 0.75, 40.44], [-12.04, 0.0, 40.42], [-14.26, 5.47, 40.39], [-6.74, 2.55, 40.39], [-10.39, 2.21, 40.12], [-2.83, 5.82, 40.12], [-6.51, 6.18, 39.84], [-14.06, 1.86, 39.85], [-1.16, 3.65, 39.8], [-8.75, 4.42, 39.82], [-0.82, 0.07, 38.86], [-8.39, 0.76, 38.83], [-4.3, 1.93, 38.76], [-11.87, 6.02, 38.77], [-13.19, 3.23, 37.47], [-5.64, 4.81, 37.47], [-14.99, 6.1, 37.48], [-7.41, 1.99, 37.49], [-9.35, 5.83, 37.37], [-1.8, 2.2, 37.37], [-3.72, 5.53, 37.27], [-11.29, 2.41, 37.25], [-5.51, 1.17, 37.28], [-13.07, 6.84, 37.28], [-14.41, 2.47, 35.99], [-6.84, 5.64, 35.98], [-2.78, 4.34, 35.88], [-10.32, 3.65, 35.92], [-2.43, 0.75, 34.95], [-9.96, 0.0, 34.93], [-12.19, 5.47, 34.9], [-4.66, 2.55, 34.9], [-8.32, 2.21, 34.63], [-0.76, 5.82, 34.63], [-4.44, 6.18, 34.35], [-11.98, 1.86, 34.36], [-14.2, 3.65, 34.31], [-6.67, 4.42, 34.33], [-13.86, 0.07, 33.37], [-6.31, 0.76, 33.33], [-2.22, 1.93, 33.27], [-9.79, 6.02, 33.27], [-11.11, 3.19, 31.79], [-3.49, 4.73, 31.96], [-12.92, 6.12, 31.97], [-5.33, 1.95, 31.97], [-7.25, 5.83, 31.88], [-14.75, 2.25, 31.92], [-1.59, 5.51, 31.8], [-9.19, 2.45, 31.69], [-3.43, 1.16, 31.77], [-11.01, 6.88, 31.82], [-12.28, 2.4, 30.25], [-4.65, 5.41, 30.38], [-0.59, 4.37, 30.42], [-8.18, 3.64, 30.32], [-0.56, 0.62, 29.85], [-8.14, 0.21, 29.63], [-10.12, 5.42, 29.72], [-2.34, 2.56, 29.35], [-6.12, 2.01, 29.2], [-13.87, 5.97, 29.02], [-2.55, 6.18, 28.55], [-9.48, 2.2, 27.77], [-12.1, 3.72, 28.66], [-4.42, 4.15, 28.74], [-10.98, 7.13, 26.99], [-4.66, 0.62, 27.06], [-15.06, 1.44, 28.06], [-7.07, 6.03, 28.6], [-9.85, 5.42, 27.0], [-3.42, 1.95, 26.05], [-12.64, 2.47, 26.2], [-0.71, 7.23, 26.77], [-7.84, 5.96, 26.71]], "relaxed_positions_A": [[-7.28, 5.45, 7.31], [-7.73, 3.59, 8.08], [-7.48, 7.22, 8.24], [-8.73, 1.65, 8.2], [-9.5, 4.34, 8.36], [-6.27, 1.6, 8.2], [-8.84, 6.78, 9.7], [-6.93, 4.02, 9.78], [-6.29, 6.71, 9.85], [-10.07, 1.33, 9.82], [-10.07, 5.0, 10.14], [-9.41, 3.06, 10.66], [-6.89, 1.6, 11.01], [-7.58, 6.93, 11.6], [-7.57, 3.37, 11.73], [-8.81, 5.21, 11.85], [-9.39, 0.7, 11.9], [-6.3, 5.07, 11.95], [-8.81, 3.04, 13.36], [-6.86, 0.19, 13.4], [-6.29, 2.92, 13.48], [-10.07, 4.74, 13.62], [-10.07, 1.25, 13.75], [-9.38, 6.54, 14.25], [-6.86, 5.05, 14.69], [-7.55, 3.11, 15.19], [-7.55, 6.85, 15.32], [-8.81, 1.43, 15.47], [-9.38, 4.16, 15.54], [-6.29, 1.32, 15.58], [-8.81, 6.51, 16.98], [-6.86, 3.67, 17.02], [-6.29, 6.39, 17.09], [-10.07, 0.98, 17.24], [-10.07, 4.72, 17.37], [-9.38, 2.78, 17.87], [-6.86, 1.28, 18.3], [-7.55, 6.58, 18.81], [-7.55, 3.08, 18.94], [-8.81, 4.91, 19.08], [-9.38, 0.39, 19.16], [-6.29, 4.79, 19.19], [-8.8, 2.74, 20.61], [-6.89, 7.11, 20.64], [-6.3, 2.64, 20.74], [-10.09, 4.44, 20.84], [-10.08, 0.93, 20.97], [-9.39, 6.22, 21.5], [-6.74, 4.75, 22.14], [-7.52, 2.78, 22.49], [-7.6, 6.54, 22.65], [-8.83, 1.13, 22.75], [-9.35, 3.83, 22.8], [-6.31, 0.99, 22.79], [-8.85, 6.2, 24.26], [-6.68, 3.13, 24.28], [-6.34, 6.29, 24.36], [-10.08, 0.58, 24.4], [-10.26, 4.32, 24.48], [-9.86, 2.43, 25.32], [-2.24, 5.45, 7.31], [-2.7, 3.59, 8.08], [-2.44, 7.22, 8.24], [-3.69, 1.65, 8.2], [-4.46, 4.34, 8.36], [-1.24, 1.6, 8.2], [-3.8, 6.78, 9.7], [-1.9, 4.02, 9.78], [-1.25, 6.71, 9.85], [-5.03, 1.33, 9.82], [-5.03, 5.0, 10.14], [-4.37, 3.06, 10.66], [-1.85, 1.6, 11.01], [-2.55, 6.93, 11.6], [-2.53, 3.37, 11.73], [-3.77, 5.21, 11.85], [-4.35, 0.7, 11.9], [-1.26, 5.07, 11.95], [-3.78, 3.04, 13.36], [-1.82, 0.19, 13.4], [-1.26, 2.92, 13.48], [-5.03, 4.74, 13.62], [-5.03, 1.25, 13.75], [-4.34, 6.54, 14.25], [-1.82, 5.05, 14.69], [-2.52, 3.11, 15.19], [-2.52, 6.85, 15.32], [-3.78, 1.43, 15.47], [-4.34, 4.16, 15.54], [-1.26, 1.32, 15.58], [-3.78, 6.51, 16.98], [-1.82, 3.67, 17.02], [-1.26, 6.39, 17.09], [-5.03, 0.98, 17.24], [-5.03, 4.72, 17.37], [-4.34, 2.78, 17.87], [-1.82, 1.28, 18.3], [-2.52, 6.58, 18.81], [-2.52, 3.08, 18.94], [-3.78, 4.91, 19.08], [-4.34, 0.39, 19.16], [-1.26, 4.79, 19.19], [-3.78, 2.73, 20.58], [-1.84, 7.15, 20.64], [-1.24, 2.61, 20.69], [-5.01, 4.44, 20.83], [-5.04, 0.93, 20.97], [-4.38, 6.24, 21.5], [-1.87, 4.75, 21.83], [-2.48, 2.82, 22.43], [-2.51, 6.51, 22.63], [-3.79, 1.16, 22.71], [-4.3, 3.83, 22.77], [-1.27, 1.04, 22.85], [-3.85, 6.26, 24.23], [-1.83, 3.44, 24.18], [-1.23, 6.1, 24.18], [-5.01, 0.59, 24.35], [-5.29, 4.55, 24.3], [-4.35, 3.74, 25.89], [-12.32, 5.45, 7.31], [-12.77, 3.59, 8.08], [-12.52, 7.22, 8.24], [-13.77, 1.65, 8.2], [-14.54, 4.34, 8.36], [-11.31, 1.6, 8.2], [-13.88, 6.78, 9.7], [-11.97, 4.02, 9.78], [-11.33, 6.71, 9.85], [-15.11, 1.33, 9.82], [-15.11, 5.0, 10.14], [-14.45, 3.06, 10.66], [-11.92, 1.6, 11.01], [-12.62, 6.93, 11.6], [-12.6, 3.37, 11.73], [-13.84, 5.21, 11.85], [-14.42, 0.7, 11.9], [-11.33, 5.07, 11.95], [-13.85, 3.04, 13.36], [-11.9, 0.19, 13.4], [-11.33, 2.92, 13.48], [-15.11, 4.74, 13.62], [-15.11, 1.25, 13.75], [-14.42, 6.54, 14.25], [-11.9, 5.05, 14.69], [-12.59, 3.11, 15.19], [-12.59, 6.85, 15.32], [-13.85, 1.43, 15.47], [-14.42, 4.16, 15.54], [-11.33, 1.32, 15.58], [-13.85, 6.51, 16.98], [-11.9, 3.67, 17.02], [-11.33, 6.39, 17.09], [-15.11, 0.98, 17.24], [-15.11, 4.72, 17.37], [-14.42, 2.78, 17.87], [-11.9, 1.28, 18.3], [-12.59, 6.58, 18.81], [-12.59, 3.08, 18.94], [-13.85, 4.91, 19.08], [-14.42, 0.39, 19.16], [-11.33, 4.79, 19.19], [-13.84, 2.73, 20.59], [-11.9, 7.14, 20.65], [-11.32, 2.61, 20.71], [-0.01, 4.45, 20.81], [-0.0, 0.93, 20.97], [-14.45, 6.22, 21.5], [-11.92, 4.74, 21.87], [-12.6, 2.81, 22.43], [-12.62, 6.51, 22.66], [-13.85, 1.11, 22.69], [-14.48, 3.82, 22.72], [-11.36, 1.08, 22.89], [-13.87, 6.19, 24.29], [-12.05, 3.5, 24.23], [-11.29, 6.13, 24.16], [-15.1, 0.56, 24.38], [-0.09, 4.29, 24.45], [-14.62, 2.44, 25.16], [-2.29, 3.24, 48.64], [-9.73, 4.97, 48.76], [-13.46, 5.67, 48.02], [-7.81, 5.64, 48.52], [-0.38, 2.49, 48.43], [-3.52, 2.43, 47.21], [-10.86, 5.77, 47.19], [-6.92, 4.45, 47.12], [-14.58, 3.57, 46.91], [-6.51, 0.86, 45.95], [-14.2, 0.06, 45.99], [-1.34, 5.43, 45.88], [-8.71, 2.59, 46.09], [-12.52, 2.28, 45.56], [-5.0, 5.78, 45.63], [-8.5, 6.2, 45.48], [-1.17, 1.85, 45.44], [-3.34, 3.57, 45.49], [-10.81, 4.48, 45.57], [-2.95, 7.24, 44.38], [-10.43, 0.8, 44.49], [-6.39, 2.04, 44.29], [-13.97, 6.06, 44.35], [-0.19, 3.23, 43.06], [-7.73, 4.86, 43.04], [-1.97, 6.05, 43.01], [-9.54, 2.0, 43.06], [-11.41, 5.86, 42.99], [-3.9, 2.23, 42.96], [-5.81, 5.6, 42.81], [-13.39, 2.45, 42.82], [-7.63, 1.24, 42.81], [-0.06, 6.84, 42.84], [-1.4, 2.5, 41.56], [-8.94, 5.67, 41.55], [-4.88, 4.36, 41.45], [-12.42, 3.68, 41.49], [-4.53, 0.78, 40.52], [-12.06, 0.03, 40.49], [-14.29, 5.49, 40.47], [-6.76, 2.57, 40.46], [-10.42, 2.23, 40.2], [-2.86, 5.85, 40.2], [-6.54, 6.21, 39.92], [-14.08, 1.89, 39.93], [-1.19, 3.68, 39.88], [-8.77, 4.45, 39.9], [-0.85, 0.09, 38.93], [-8.41, 0.79, 38.9], [-4.32, 1.96, 38.84], [-11.89, 6.04, 38.84], [-13.21, 3.26, 37.55], [-5.66, 4.84, 37.55], [-15.01, 6.13, 37.56], [-7.43, 2.01, 37.56], [-9.37, 5.86, 37.45], [-1.83, 2.23, 37.45], [-3.74, 5.56, 37.34], [-11.31, 2.44, 37.33], [-5.54, 1.2, 37.35], [-13.1, 6.87, 37.36], [-14.44, 2.5, 36.06], [-6.86, 5.67, 36.06], [-2.8, 4.36, 35.96], [-10.34, 3.68, 36.0], [-2.45, 0.78, 35.03], [-9.99, 0.03, 35.0], [-12.21, 5.49, 34.98], [-4.69, 2.57, 34.97], [-8.34, 2.23, 34.71], [-0.78, 5.85, 34.7], [-4.46, 6.21, 34.43], [-12.0, 1.89, 34.44], [-14.22, 3.68, 34.39], [-6.7, 4.45, 34.4], [-13.88, 0.09, 33.44], [-6.34, 0.79, 33.41], [-2.25, 1.96, 33.35], [-9.82, 6.04, 33.35], [-11.18, 3.2, 31.81], [-3.49, 4.79, 32.06], [-12.93, 6.13, 32.07], [-5.34, 2.0, 32.07], [-7.26, 5.87, 31.94], [-14.77, 2.25, 31.96], [-1.58, 5.54, 31.83], [-9.25, 2.48, 31.72], [-3.45, 1.2, 31.84], [-11.03, 6.89, 31.89], [-12.31, 2.39, 30.26], [-4.63, 5.51, 30.48], [-0.62, 4.34, 30.46], [-8.24, 3.72, 30.4], [-0.57, 0.63, 29.87], [-8.19, 0.26, 29.68], [-10.17, 5.49, 29.72], [-2.38, 2.53, 29.32], [-6.21, 2.14, 29.33], [-13.86, 5.98, 29.13], [-2.39, 6.04, 28.69], [-9.46, 2.22, 27.78], [-12.12, 3.72, 28.67], [-4.44, 4.23, 28.87], [-10.99, 7.18, 26.98], [-5.11, 1.0, 26.88], [-15.07, 1.4, 28.03], [-7.15, 6.07, 28.63], [-9.89, 5.43, 26.98], [-3.7, 2.28, 26.04], [-12.64, 2.47, 26.22], [-0.82, 7.22, 26.74], [-7.85, 6.06, 26.73]], "largest_force_eV_per_A": 0.038}, "notes_on_the_results": {"warnings": ["Na₂S₅'s bare levels, and so the dipole, are those of its partly filled plane, and may be far from a real surface's. So may the line-up, where the crystals hardly bond.", "The joined cell has rearranged, moving an atom of O in HfO₂ by 1.5 Å and an atom of S in Na₂S₅ by 1.4 Å, and another search could end elsewhere.", "The crystals have begun to react or mix, and the values include that. These atoms have lost at least half of their shortest bonds to their own crystal, and are bonded to the other: 1 O of HfO₂ (from Hf to S), 1 S of Na₂S₅ (from S to O) and 1 S of Na₂S₅ (from S to Hf)."]}, "run_times": ["structure search with the learned potential PET-MAD and D3 (292 atoms): 1,240 s on 16 vCPUs (AMD EPYC).", "r²SCAN+rVV10 potentials and edges of a bulk crystal in our DFT code, 2 runs (12 to 28 atoms): 10 to 12 s each on 16 vCPUs (AMD EPYC, Intel Xeon).", "HSE06 band edges of a bulk crystal in our DFT code (12 atoms): 11 s on 16 vCPUs (AMD EPYC).", "HSE06 band edges of a bulk crystal in our DFT code (28 atoms): 9 s on 60 vCPUs (AMD EPYC).", "r²SCAN+rVV10 relaxation of a slab in our DFT code, 5 runs (112 to 292 atoms): 60 to 1,558 s each on 16 vCPUs (AMD EPYC, Intel Xeon).", "r²SCAN+rVV10 single point of a slab in our DFT code, 2 runs (292 atoms): 344 to 708 s each on 60 vCPUs (AMD EPYC, Intel Xeon).", "r²SCAN+rVV10 single point of a slab in our DFT code, 3 runs (112 to 180 atoms): 92 to 284 s each on 16 vCPUs (AMD EPYC)."]}